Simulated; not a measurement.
{"step": "OH* → H* + O*", "face": "Mo(321)", "method": "r²SCAN+rVV10 single points in two plane-wave PAW programs, our DFT code and VASP 6.6.1 (at 600 eV, mostly on its GW or hard potentials, with real-space projectors and from a rough start in RPBE), on a saddle and the minima on its two sides, as rev-vdW-DF2 made them from a learned potential's path. They share the slab of 66 atoms, the k-mesh and the smearing. Both values are without spin, so that they can be compared. rev-vdW-DF2 found no moment at the saddle, though r²SCAN may have a lower, magnetic state. The minima needn't be the lowest states of the reactants and products, and a star marks what is adsorbed. This tests the programs, and says nothing of the functional's own error.", "bonded": {"before": "O to 2 Mo", "top": "O to 3 Mo; H to 1 Mo", "after": "O to 3 Mo; H to 3 Mo"}, "top_above_the_minimum_before_it_eV": {"our DFT code": 0.893, "VASP": 0.89, "difference": "0.003 eV, 0.3% of their mean size"}, "top_above_the_minimum_after_it_eV": {"our DFT code": 1.31, "VASP": 1.309, "difference": "0.001 eV, 0.1% of their mean size"}, "run_times": ["r²SCAN+rVV10 single point on a slab in our DFT code, with a search for lower electronic states, 3 runs (68 atoms): 173 to 191 s each on 16 vCPUs (AMD EPYC)."]}